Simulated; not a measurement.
{"material": "I4/mmm HfH₂(101) on Fm-3m SrSe(100)", "family": "metals on semiconductors and insulators", "design": {"substrate": "SrSe", "film": "HfH2", "fit": 1}, "method": "One abrupt interface between two stoichiometric slabs in vacuum, at 0 K, with the film strained to the substrate. Indices are on the axes of each space group's standard setting. Each crystal was relaxed beforehand in r²SCAN+rVV10 in VASP. The learned potential PET-MAD ranked its faces and endings, and with D3 chose the arrangement, and but for magnetic metals and some other magnets set the film's thinning and inner displacements and each slab's far face, which DFT holds as they are. r²SCAN+rVV10 in our DFT code (PAW, 480 eV, dipole correction) relaxed up to 6 Å on each side of the interface, and the same atoms of each slab alone, for up to three pairs of endings. The values are those of the pair with the highest work of separation less the cost of its two cuts, which is the potential's less what the bare slabs gain in DFT. Band edges are those of the unstrained bulk crystals in HSE06, plus any spin–orbit shift from r²SCAN in VASP, lined up by the atoms' potentials in each slab's middle, and followed to the interface along any field there.", "check_against_measurements": {"summary": "The barriers were compared with published measurements on 249 pairs, whatever face was measured and with a pair's two barriers related by its measured gap, and were 0.45 eV off for electrons and 0.53 for holes (root mean square), with the largest misses on wide gaps. Their differences between two substrates under one metal beat predicting none, though for electrons only narrowly without the gaps of over 5 eV, but those between two metals on one substrate didn't: they were 0.44 eV off against 0.38, though 70% of those measured at 0.2 eV or more had the right sign. The works were compared with those of 62 pairs, mostly from liquid drops on ceramics or glass and then raised by 28% (the median by which the solid metals' calculated surface energies exceed their liquids' measured surface tensions), and were 0.76 J/m² too high on average, most of all on nitrides, SiC and diamond, and their differences were worse than predicting none (1.04 against 0.54 J/m²). The dipole is unchecked. Where two metals' barriers were calculated to differ by 0.65 eV or more, the measured difference was typically a third of that, so a ranking of metals is the calculation's, and may not hold in real contacts. The 25 electron barriers that were calculated at 0.6 eV or less, with 1.5 eV or more for holes, were 0.5 eV too low on average. About a fifth of the library was added after this comparison: most of its magnets, ordered alloys and semimetals, every crystal of over 24 atoms, and those with Pr, Nd or a noble gas. Eleven electron barriers with those metals, seven of them Cr's, were then 0.77 eV off, or 0.43 without Cr on BN, which was 2.2 eV too low. Three more were stopped unfinished.", "properties": {"electron barrier": {"bar": "missed, with an error in a change of substrate of 0.63 eV, against a bar of 0.40 and 1.31 for predicting no change", "least_change_taken_as_resolved": "0.65 eV"}, "hole barrier": {"bar": "missed, with an error in a change of substrate of 0.80 eV, against a bar of 0.40 and 1.71 for predicting no change", "least_change_taken_as_resolved": "0.8 eV"}}, "failed": {"a barrier's change between two metals on one substrate": "an error of 0.44 eV, against a bar of 0.40 and 0.38 for predicting no change", "work of separation": "an error in a change of 1.04 J/m², against a bar of 0.45 and 0.54 for predicting no change"}}, "known_limit": "Against measurements of liquid metals on crystals with a gap, this method's works of separation did worse than predicting no change. They are those of ideal, clean faces, and can be many times the measured ones, above all on diamond, SiC and nitrides. Our DFT code often warns that a k-mesh, which is shifted off Γ, lacks the crystal's symmetry. For 107 bulk crystals with that warning, the HSE06 gaps were within 0.1 eV of VASP's. Its effect on the slabs is untested.", "warnings": ["Nothing tests how far the two crystals would react in time, or whether this interface could be grown. Other faces, endings or oxygen contents can give very different values."], "substrate": {"formula": "SrSe", "space_group": "Fm-3m", "lattice_lengths_A": [6.251, 6.251, 6.251], "face": "(100)", "cells_in_the_ending": 1, "outer_planes_before_relaxing": "SrSe, SrSe at 3.1 Å", "on_the_relaxed_bare_face": "each element's outermost atom lies at a depth of 0.0 Å for Se and 0.1 Å for Sr", "hse06_gap_eV": 2.94, "r2scan_rvv10_gap_without_spin_orbit_coupling_eV": 2.6, "spin_orbit_coupling_included": true, "bare_ionisation_energy_eV": 4.91, "bare_electron_affinity_eV": 1.97}, "film": {"formula": "HfH2", "space_group": "I4/mmm", "lattice_lengths_A": [3.45, 3.45, 4.309], "face": "(101)", "cells_in_the_ending": 1, "outer_planes_before_relaxing": "H, Hf at 0.7 Å, H at 1.3 Å, H at 2.7 Å", "on_the_relaxed_bare_face": "each element's outermost atom lies at a depth of 0.0 Å for H and 0.8 Å for Hf", "note": "The lattice lengths are the unstrained crystal's, and the bare levels the strained film's.", "bare_work_function_eV": 3.73}, "fit": "12 cells of HfH₂(101) on 6 of SrSe(100), with [1-1-1] along [01-3], in 117.2 Å² and 216 atoms; the film is strained by +1.9% and +0.6% in the plane and −1.2% along its normal", "values": {"electron_barrier_eV": 0.67, "hole_barrier_eV": 2.26, "work_of_separation_J_per_m2": 0.65, "shortest_distance_across_A": 2.47, "interface_dipole_eV": 1.09}, "standard_errors": {}, "definitions": {"electron_barrier_eV": "The substrate's conduction edge less the Fermi level.", "hole_barrier_eV": "The Fermi level less the substrate's valence edge.", "work_of_separation_J_per_m2": "The energy to part the interface into two relaxed slabs, with the film still strained.", "shortest_distance_across_A": "The shortest distance between an atom of the substrate and one of the film.", "interface_dipole_eV": "How far joining raises the film's levels against the substrate's, from where a common vacuum level puts them."}, "search": ["the learned potential PET-MAD, with D3's dispersion, relaxed 32 placings, and has a work of separation of 0.68 J/m² for this one", "SrSe ends, before relaxing and in one cell of its face, in SrSe, SrSe at 3.1 Å", "HfH₂ ends, before relaxing and in one cell of its face, in H, Hf at 0.7 Å, H at 1.3 Å, H at 2.7 Å"], "other_endings": [], "bonding": "shortest distance across 2.47 Å (H–Sr, the film's atom first); contacts within 1.17 times their covalent radii and 0.7 Å of both atoms' shortest: H–Sr 0.9 per nm² at 2.47 Å, Hf–Se 4.3 per nm² at 2.89–3.28 Å, Hf–Sr 2.6 per nm² at 3.42–3.66 Å", "structure": {"cell_A": [[4.42, 8.84, 0.0], [-8.84, 8.84, 0.0], [0.0, 0.0, 40.96]], "symbols": "Sr Se Sr Se Sr Se Sr Se Sr Se Sr Se Sr Se Sr Se Sr Se Sr Se Sr Se Sr Se Sr Se Sr Se Sr Se Sr Se Sr Se Sr Se Sr Se Sr Se Sr Se Sr Se Sr Se Sr Se Sr Se Sr Se Sr Se Sr Se Sr Se Sr Se Sr Se Sr Se Sr Se Sr Se Sr Se Sr Se H Hf H H Hf H H Hf H H Hf H H Hf H H Hf H H Hf H H Hf H H Hf H H Hf H H Hf H H Hf H H Hf H H Hf H H Hf H H Hf H H Hf H H Hf H H Hf H H Hf H H Hf H H Hf H H Hf H H Hf H H Hf H H Hf H H Hf H H Hf H H Hf H H Hf H H Hf H H Hf H H Hf H H Hf H H Hf H H Hf H H Hf H H Hf H H Hf H H Hf H H Hf H H Hf H H Hf H H Hf H H Hf H H Hf H H Hf H H Hf H", "substrate_atoms": 72, "positions_from_the_learned_potential_A": [[-2.21, 6.63, 6.75], [-4.42, 4.42, 6.67], [-4.42, 4.43, 9.79], [-2.21, 6.63, 9.81], [-2.21, 6.63, 12.92], [-4.42, 4.42, 12.92], [-4.42, 4.42, 16.05], [-2.21, 6.63, 16.05], [-2.21, 6.6, 19.14], [-0.03, 13.26, 19.2], [0.0, 13.22, 22.29], [-2.18, 6.54, 22.24], [-2.21, 11.05, 6.75], [-4.42, 8.84, 6.67], [-4.42, 8.85, 9.79], [-2.21, 11.05, 9.81], [-2.21, 11.05, 12.92], [-4.42, 8.84, 12.92], [-4.42, 8.84, 16.05], [-2.21, 11.05, 16.05], [-2.21, 11.05, 19.15], [-4.4, 8.83, 19.16], [-4.41, 8.8, 22.19], [-2.26, 11.02, 22.33], [-6.63, 6.63, 6.75], [-4.42, 13.27, 6.67], [-4.42, 13.27, 9.79], [-6.63, 6.63, 9.81], [-2.21, 15.47, 12.92], [-4.42, 13.26, 12.92], [-4.42, 13.26, 16.05], [-2.21, 15.47, 16.05], [-6.63, 6.65, 19.14], [-4.42, 13.28, 19.2], [-4.4, 13.27, 22.24], [-6.68, 6.77, 22.26], [-6.63, 11.05, 6.75], [0.0, 0.0, 6.67], [-8.84, 8.85, 9.79], [-6.63, 11.05, 9.81], [-6.63, 11.05, 12.92], [-0.0, 0.0, 12.92], [-0.0, 0.0, 16.05], [-6.63, 11.05, 16.05], [-6.6, 11.05, 19.14], [-0.01, 0.03, 19.14], [0.0, 0.07, 22.16], [-6.49, 11.01, 22.31], [2.21, 6.63, 6.75], [0.0, 4.42, 6.67], [0.0, 4.43, 9.79], [2.21, 6.63, 9.81], [2.21, 6.63, 12.92], [0.0, 4.42, 12.92], [0.0, 4.42, 16.05], [2.21, 6.63, 16.05], [2.21, 6.64, 19.17], [0.03, 4.4, 19.22], [-0.02, 4.36, 22.29], [2.25, 6.72, 22.37], [-2.21, 2.21, 6.75], [0.0, 8.84, 6.67], [0.0, 8.85, 9.79], [-2.21, 2.21, 9.81], [2.21, 11.05, 12.92], [0.0, 8.84, 12.92], [-0.0, 8.84, 16.05], [2.21, 11.05, 16.05], [2.19, 11.05, 19.13], [-0.02, 8.83, 19.17], [-0.03, 8.82, 22.21], [2.1, 10.98, 22.23], [-8.15, 9.3, 34.29], [-6.52, 10.3, 33.51], [3.62, 8.37, 32.86], [-6.29, 10.45, 31.51], [3.84, 8.52, 30.8], [-7.76, 9.53, 30.16], [4.04, 8.67, 28.78], [-7.54, 9.65, 28.11], [-5.91, 10.68, 27.35], [-7.35, 9.72, 26.0], [-7.16, 7.76, 25.32], [4.4, 8.8, 24.64], [-6.68, 12.25, 34.29], [-5.05, 13.24, 33.51], [0.67, 2.48, 32.86], [-4.82, 13.39, 31.51], [0.89, 2.63, 30.8], [-6.29, 12.48, 30.16], [1.08, 2.72, 28.8], [-6.12, 12.57, 28.17], [-4.45, 13.6, 27.58], [-5.91, 12.66, 26.12], [-5.77, 10.8, 25.24], [1.35, 3.06, 24.81], [-5.2, 15.2, 34.29], [-3.58, 16.19, 33.51], [2.15, 5.43, 32.86], [-3.34, 16.34, 31.51], [2.36, 5.57, 30.8], [-4.82, 15.43, 30.16], [2.57, 5.69, 28.8], [-4.62, 15.58, 28.16], [-7.38, 7.73, 27.39], [-4.41, 15.68, 26.09], [-4.19, 13.7, 25.66], [-5.82, 14.61, 24.9], [-1.15, 3.41, 34.29], [0.47, 4.4, 33.51], [1.78, 11.32, 32.86], [0.71, 4.55, 31.51], [-2.42, 2.63, 30.8], [-0.76, 3.64, 30.16], [-2.22, 2.72, 28.79], [-0.58, 3.75, 28.18], [1.07, 4.76, 27.54], [-0.38, 3.92, 26.17], [-0.18, 1.97, 25.51], [-1.78, 3.07, 24.86], [0.32, 6.36, 34.29], [1.95, 7.35, 33.51], [-1.17, 5.43, 32.86], [2.18, 7.5, 31.51], [-0.95, 5.57, 30.8], [0.71, 6.59, 30.16], [-0.75, 5.7, 28.8], [0.92, 6.73, 28.17], [2.58, 7.74, 27.39], [1.12, 6.87, 26.11], [1.32, 4.94, 25.59], [-0.33, 5.91, 24.8], [1.8, 9.3, 34.29], [-1.0, 1.46, 33.51], [0.3, 8.37, 32.86], [-0.77, 1.61, 31.51], [0.52, 8.52, 30.8], [2.18, 9.53, 30.16], [0.71, 8.67, 28.79], [2.36, 9.64, 28.11], [-0.38, 1.82, 27.48], [2.58, 9.72, 26.03], [2.76, 7.77, 25.33], [1.02, 8.83, 24.64], [-2.99, 6.36, 34.29], [-1.37, 7.35, 33.51], [-4.48, 5.43, 32.86], [-1.13, 7.5, 31.51], [-4.27, 5.57, 30.8], [-2.61, 6.59, 30.16], [-4.08, 5.69, 28.81], [-2.42, 6.71, 28.19], [-0.75, 7.74, 27.51], [-2.19, 6.88, 26.14], [-2.0, 4.99, 25.5], [-3.75, 5.9, 24.81], [-1.52, 9.3, 34.29], [0.11, 10.3, 33.51], [-3.01, 8.37, 32.86], [0.34, 10.45, 31.51], [-2.79, 8.52, 30.8], [-1.13, 9.53, 30.16], [-2.6, 8.67, 28.79], [-0.95, 9.69, 28.11], [0.73, 10.69, 27.4], [-0.74, 9.87, 26.02], [-0.54, 7.91, 25.57], [-2.21, 8.8, 24.68], [-0.05, 12.25, 34.29], [-2.84, 4.4, 33.51], [-1.54, 11.32, 32.86], [-2.61, 4.55, 31.51], [-1.32, 11.47, 30.8], [0.34, 12.48, 30.16], [-1.1, 11.6, 28.79], [0.56, 12.59, 28.16], [-2.2, 4.77, 27.49], [-3.62, 3.89, 26.13], [1.01, 10.84, 25.34], [-0.66, 11.94, 24.69], [-4.84, 9.3, 34.29], [-3.21, 10.3, 33.51], [-6.33, 8.37, 32.86], [-2.98, 10.45, 31.51], [-6.11, 8.52, 30.8], [-4.45, 9.53, 30.16], [-5.89, 8.67, 28.78], [-4.24, 9.69, 28.09], [-2.58, 10.7, 27.35], [-4.06, 9.86, 25.98], [-3.84, 7.89, 25.54], [-5.48, 8.78, 24.63], [-3.36, 12.25, 34.29], [-1.74, 13.24, 33.51], [-4.85, 11.32, 32.86], [-1.5, 13.39, 31.51], [-4.63, 11.47, 30.8], [-2.97, 12.48, 30.16], [-4.43, 11.59, 28.79], [-2.77, 12.58, 28.17], [-1.1, 13.6, 27.55], [-2.54, 12.65, 26.12], [-2.37, 10.82, 25.18], [-4.14, 11.94, 24.63], [-6.31, 6.36, 34.29], [-4.68, 7.35, 33.51], [-3.38, 14.27, 32.86], [-4.45, 7.5, 31.51], [-3.16, 14.41, 30.8], [-5.92, 6.59, 30.16], [-2.97, 14.53, 28.81], [-5.74, 6.72, 28.17], [-4.09, 7.75, 27.49], [-5.52, 6.85, 26.12], [-0.88, 13.75, 25.62], [-2.6, 14.61, 24.9]], "relaxed_positions_A": [[-2.21, 6.63, 6.75], [-4.42, 4.42, 6.67], [-4.42, 4.43, 9.79], [-2.21, 6.63, 9.81], [-2.21, 6.63, 12.92], [-4.42, 4.42, 12.92], [-4.42, 4.42, 16.05], [-2.21, 6.63, 16.05], [-2.21, 6.6, 19.17], [-0.03, 13.27, 19.17], [-0.03, 13.24, 22.27], [-2.19, 6.54, 22.31], [-2.21, 11.05, 6.75], [-4.42, 8.84, 6.67], [-4.42, 8.85, 9.79], [-2.21, 11.05, 9.81], [-2.21, 11.05, 12.92], [-4.42, 8.84, 12.92], [-4.42, 8.84, 16.05], [-2.21, 11.05, 16.05], [-2.22, 11.06, 19.17], [-4.4, 8.83, 19.13], [-4.41, 8.82, 22.2], [-2.25, 11.02, 22.27], [-6.63, 6.63, 6.75], [-4.42, 13.27, 6.67], [-4.42, 13.27, 9.79], [-6.63, 6.63, 9.81], [-2.21, 15.47, 12.92], [-4.42, 13.26, 12.92], [-4.42, 13.26, 16.05], [-2.21, 15.47, 16.05], [-6.64, 6.65, 19.17], [-4.42, 13.28, 19.18], [-4.41, 13.31, 22.3], [-6.67, 6.75, 22.27], [-6.63, 11.05, 6.75], [0.0, 0.0, 6.67], [-8.84, 8.85, 9.79], [-6.63, 11.05, 9.81], [-6.63, 11.05, 12.92], [0.0, 0.0, 12.92], [0.0, 0.0, 16.05], [-6.63, 11.05, 16.05], [-6.6, 11.05, 19.17], [-0.01, 0.03, 19.13], [0.0, 0.05, 22.19], [-6.51, 11.03, 22.3], [2.21, 6.63, 6.75], [0.0, 4.42, 6.67], [0.0, 4.43, 9.79], [2.21, 6.63, 9.81], [2.21, 6.63, 12.92], [0.0, 4.42, 12.92], [0.0, 4.42, 16.05], [2.21, 6.63, 16.05], [2.21, 6.64, 19.19], [0.02, 4.4, 19.18], [-0.01, 4.38, 22.25], [2.2, 6.7, 22.4], [-2.21, 2.21, 6.75], [0.0, 8.84, 6.67], [0.0, 8.85, 9.79], [-2.21, 2.21, 9.81], [2.21, 11.05, 12.92], [0.0, 8.84, 12.92], [0.0, 8.84, 16.05], [2.21, 11.05, 16.05], [2.18, 11.05, 19.16], [-0.02, 8.83, 19.15], [-0.04, 8.84, 22.22], [2.1, 11.02, 22.28], [-8.28, 9.26, 34.29], [-6.66, 10.25, 33.51], [3.49, 8.32, 32.86], [-6.42, 10.4, 31.51], [3.71, 8.47, 30.8], [-7.89, 9.48, 30.15], [3.98, 8.65, 28.78], [-7.58, 9.64, 28.12], [-5.92, 10.66, 27.36], [-7.34, 9.71, 26.02], [-7.13, 7.75, 25.36], [4.42, 8.83, 24.65], [-6.81, 12.2, 34.29], [-5.18, 13.19, 33.51], [0.54, 2.43, 32.86], [-4.95, 13.35, 31.51], [0.76, 2.58, 30.8], [-6.42, 12.43, 30.15], [1.04, 2.71, 28.8], [-6.13, 12.56, 28.16], [-4.46, 13.58, 27.59], [-5.86, 12.67, 26.12], [-5.76, 10.79, 25.24], [1.37, 3.06, 24.8], [-5.33, 15.15, 34.29], [-3.71, 16.14, 33.51], [2.02, 5.38, 32.86], [-3.48, 16.29, 31.51], [2.23, 5.52, 30.8], [-4.95, 15.38, 30.15], [2.53, 5.66, 28.8], [-4.64, 15.56, 28.17], [-7.38, 7.73, 27.41], [-4.38, 15.67, 26.12], [-4.14, 13.7, 25.69], [-5.79, 14.62, 24.91], [-1.28, 3.36, 34.29], [0.34, 4.35, 33.51], [1.65, 11.27, 32.86], [0.58, 4.5, 31.51], [-2.55, 2.58, 30.8], [-0.89, 3.59, 30.15], [-2.24, 2.7, 28.78], [-0.58, 3.76, 28.18], [1.08, 4.78, 27.53], [-0.34, 3.92, 26.17], [-0.14, 1.98, 25.56], [-1.74, 3.06, 24.87], [0.19, 6.31, 34.29], [1.82, 7.3, 33.51], [-1.3, 5.38, 32.86], [2.05, 7.45, 31.51], [-1.08, 5.52, 30.8], [0.58, 6.54, 30.15], [-0.79, 5.69, 28.8], [0.89, 6.72, 28.18], [2.58, 7.72, 27.42], [1.16, 6.86, 26.11], [1.37, 4.94, 25.59], [-0.31, 5.96, 24.81], [1.66, 9.26, 34.29], [-1.13, 1.41, 33.51], [0.17, 8.32, 32.86], [-0.9, 1.56, 31.51], [0.39, 8.47, 30.8], [2.05, 9.48, 30.15], [0.65, 8.65, 28.8], [2.32, 9.63, 28.1], [-0.41, 1.82, 27.49], [2.61, 9.74, 26.02], [2.82, 7.78, 25.39], [1.09, 8.83, 24.65], [-3.12, 6.31, 34.29], [-1.5, 7.3, 33.51], [-4.61, 5.38, 32.86], [-1.27, 7.45, 31.51], [-4.4, 5.52, 30.8], [-2.74, 6.54, 30.15], [-4.12, 5.68, 28.81], [-2.45, 6.71, 28.17], [-0.77, 7.74, 27.54], [-2.14, 6.89, 26.1], [-1.95, 4.99, 25.51], [-3.72, 5.93, 24.81], [-1.65, 9.26, 34.29], [-0.02, 10.25, 33.51], [-3.14, 8.32, 32.86], [0.21, 10.4, 31.51], [-2.92, 8.47, 30.8], [-1.26, 9.48, 30.15], [-2.65, 8.65, 28.79], [-0.98, 9.68, 28.11], [0.71, 10.71, 27.39], [-0.73, 9.9, 26.04], [-0.46, 7.95, 25.62], [-2.17, 8.79, 24.7], [-0.18, 12.2, 34.29], [-2.97, 4.35, 33.51], [-1.67, 11.27, 32.86], [-2.74, 4.5, 31.51], [-1.45, 11.42, 30.8], [0.21, 12.43, 30.15], [-1.12, 11.58, 28.77], [0.56, 12.59, 28.17], [-2.2, 4.79, 27.48], [-3.59, 3.88, 26.14], [1.04, 10.85, 25.35], [-0.65, 11.94, 24.68], [-4.97, 9.26, 34.29], [-3.34, 10.25, 33.51], [-6.46, 8.32, 32.86], [-3.11, 10.4, 31.51], [-6.24, 8.47, 30.8], [-4.58, 9.48, 30.15], [-5.93, 8.65, 28.76], [-4.27, 9.69, 28.11], [-2.6, 10.71, 27.36], [-4.06, 9.86, 26.02], [-3.8, 7.9, 25.57], [-5.47, 8.77, 24.65], [-3.49, 12.2, 34.29], [-1.87, 13.19, 33.51], [-4.98, 11.27, 32.86], [-1.63, 13.35, 31.51], [-4.76, 11.42, 30.8], [-3.1, 12.43, 30.15], [-4.47, 11.58, 28.77], [-2.77, 12.57, 28.17], [-1.11, 13.59, 27.56], [-2.49, 12.64, 26.11], [-2.35, 10.82, 25.15], [-4.12, 11.93, 24.63], [-6.44, 6.31, 34.29], [-4.81, 7.3, 33.51], [-3.51, 14.22, 32.86], [-4.58, 7.45, 31.51], [-3.29, 14.36, 30.8], [-6.05, 6.54, 30.15], [-3.01, 14.51, 28.81], [-5.77, 6.72, 28.17], [-4.1, 7.76, 27.51], [-5.48, 6.86, 26.12], [-0.83, 13.76, 25.64], [-2.55, 14.6, 24.89]], "largest_force_eV_per_A": 0.058}, "run_times": ["structure search with the learned potential PET-MAD and D3 (216 atoms): 346 s on 16 vCPUs (AMD EPYC).", "r²SCAN+rVV10 potentials and edges of a bulk crystal in our DFT code (2 atoms): 7 s on 16 vCPUs (Intel Xeon).", "HSE06 band edges of a bulk crystal in our DFT code (2 atoms): 6 s on 16 vCPUs (AMD EPYC).", "r²SCAN+rVV10 relaxation of a slab in our DFT code, 3 runs (72 to 216 atoms): 44 to 538 s each on 16 vCPUs (AMD EPYC).", "r²SCAN+rVV10 single point of a slab in our DFT code (216 atoms): 500 s on 60 vCPUs (Intel Xeon).", "r²SCAN+rVV10 single point of a slab in our DFT code, 2 runs (72 to 144 atoms): 125 to 188 s each on 16 vCPUs (AMD EPYC)."]}